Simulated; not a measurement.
{"property": "cleavage with guests", "host": "AlN", "host_structure": "wurtzite", "plane": "(1 0 -1 0)", "guest": "Fe between sites", "coverage": "1.62 per nm², which is 1 in 4 of the plane's own cells", "series": ["The cleavage of wurtzite AlN on (1 0 -1 0), with guests between sites, 1 in 4 cells", "The cleavage of wurtzite AlN on (1 0 -1 0), with Fe between sites"], "definition": "The guests lie in an ordered sheet at the cut. The work of separation is the energy to part the crystal at a cut, per unit area, and so is the sum of the two new faces' energies. The rigid one moves the two sides apart with no atom relaxed, and the traction is its slope with the opening. The relaxed work's change for each guest is the guest's energy on the new face less that in the crystal, which is the segregation energy in Rice and Wang's theory of embrittlement. A negative one weakens the crystal. The number of guests is fixed, as in a fast fracture, and every cell is neutral. The relaxed work takes them from their lowest form in the crystal to their lowest on a face, and the rigid one parts the crystal as it has relaxed around them. The rigid values are those of one cut. The cut one layer further along, or one that leaves the guests on the other half, can be weaker. Other defects of the same atoms in the crystal, such as a guest on a host atom's site, with that atom pushed out, weren't searched, and may be lower. The z axis is the plane's normal, so a slab's upper face is (1 0 -1 0).", "method": "r²SCAN in VASP 6.6.1 (a patched build), on 64 sites that are 10.8 Å thick, in a cell of 7.96 × 7.96 Å at 77°, with about 12.5 Å of vacuum once they're apart. The learned potential PET-MAD ranked the plane's cuts, of which r²SCAN's lowest was taken, and searched the clean faces for a reconstruction in this cell. It then relaxed the guest from a grid over the faces and from just under them, and from the crystal's empty spheres and bonds near the cut, in 233 relaxations. r²SCAN relaxed the lowest forms, and every value and structure here is DFT's. In the crystal the plane's lattice and the cell's lean were held, and its height relaxed on the coarser mesh, so the traction at no opening isn't quite zero. The guest started from 9 and 3 μB, which VASP spreads over all its valence electrons, so that its d shell gets under half. Proposed forms in which a layer peels off were left out, since in a metastable crystal they begin another phase. So were clean faces on which the search's heat or hard shakes had put an atom on another element's site, or sunk one metal below another, which takes diffusion. The slab's middle, with 16 of its atoms, was held as in the crystal. The rest was relaxed on 8 k-points, and the energy is on 25 k-points, with Gaussian smearing of 0.1 eV and, where its faces differ, a dipole correction. A relaxation had that only if the slab has a gap and its two vacuum levels differ by over 1 eV. The closed cell has the same points in the plane, and its cut was opened by lengthening its third vector, with fewer points along that as it opens. All values are from plane waves to 600 eV and the PAW datasets Al, N_GW_new and Fe_sv_GW. Stresses were corrected for the basis's Pulay stress. Moments, parallel on each face, were tried on the atoms that lose bonds, in the rigid cut and in any low slab with a gap under 0.6 eV. A magnetic state is given if it's over 4 meV lower, so where moments are just setting in, a traction can be too high by a few per cent of the peak. PBEsol and r²SCAN+rVV10 repeated the key energies, and the traction at r²SCAN's peak, as single points on its structures, strained to their own lattices, but for r²SCAN+rVV10, which is on r²SCAN's. HSE06 repeated the relaxed work on the unstrained structures and 4 k-points, with r²SCAN's change to the finer mesh added. The other functionals had the starting moments of r²SCAN's magnetic states, and tried no others. Bader's charges are from critic2. Neighbours are listed out to 2.30 Å, or to 1.22 times the nearest one's distance if that is more, and gaps are those on the k-mesh. There is no spin–orbit coupling, zero-point motion or temperature.", "known_errors": "Values of this sort haven't been checked against measurements. In a few tests, a finer k-mesh, a thicker slab or single points in a second code, our DFT code, moved a guest's change in the relaxed work by about 0.01 eV, or under 1% of its cell's work. A harder search of 9 random cases moved none by over 0.01 eV. Those forms are included, but a face, or a guest on a site, may have a lower one too. The changes in the rigid work and the traction depend far more on the guest's form, and on how it lies to the cut: with N in AlN, two equally low forms give the first as 0.0 and −1.0 eV. ", "doubts": ["Some of these results are doubtful; see the notes after them."], "change_in_the_relaxed_work_eV_per_guest": {"r2SCAN": -4.7, "PBEsol": -3.56, "r2SCAN+rVV10": -4.63, "HSE06": -4.95}, "agreement_on_that_change": "The methods agree on the sign. They span 1.39 eV, or 31% of their mean size.", "change_in_the_relaxed_work_percent": {"r2SCAN": -25.2, "PBEsol": -19.6, "r2SCAN+rVV10": -22.9, "HSE06": -27.5}, "change_in_the_rigid_work_eV_per_guest": {"r2SCAN": -3.57, "PBEsol": -2.71, "r2SCAN+rVV10": -3.47}, "change_in_the_peak_traction_percent": {"r2SCAN": -11.1, "PBEsol": -10.3, "r2SCAN+rVV10": -10.7}, "agreement_on_the_traction's_change": "The methods agree on the sign. They span 0.8 percentage points, or 7% of their mean size.", "relaxed_work_of_separation_J_per_m2": {"with_guests": {"r2SCAN": 3.62, "PBEsol": 3.77, "r2SCAN+rVV10": 4.04, "HSE06": 3.39}, "clean": {"r2SCAN": 4.84, "PBEsol": 4.69, "r2SCAN+rVV10": 5.24, "HSE06": 4.67}}, "peak_traction_GPa": {"with_guests": {"r2SCAN": 39.6, "PBEsol": 37.8, "r2SCAN+rVV10": 40.5}, "clean": {"r2SCAN": 44.5, "PBEsol": 42.1, "r2SCAN+rVV10": 45.3}}, "cut": {"bonds_broken_in_the_cell": "8 Al–N of 1.89 Å", "outermost_atoms": "4 Al + 4 N on both faces", "gap_between_its_atomic_planes_ang": 1.79}, "perfect_crystal_r2SCAN": {"space_group": "P6_3mc (186)", "conventional_cell_to_which_the_indices_refer": {"a_ang": 3.105, "c_ang": 4.975, "gamma": 120.0}, "gap_eV": 4.93, "atoms": [{"element": "Al", "neighbours_ang": "3 N at 1.887, 1 N at 1.899", "bader_charge_e": 2.41}, {"element": "N", "neighbours_ang": "3 Al at 1.887, 1 Al at 1.899", "bader_charge_e": -2.41}]}, "guest_in_the_crystal_r2SCAN": {"distance_from_the_cut's_middle_ang": 0.04, "neighbours_ang": "3 N at 2.027, 2 Al at 2.254, 1 Al at 2.283, 3 Al at 2.298", "bader_charge_e": -0.22, "moment_muB": 1.82, "expansion_along_the_normal_ang": 0.1, "gap_eV": 1.8, "starts_on_the_coarser_mesh": [{"start": "one of the search's, from 9 μB on the guest", "ended": "as the one given"}, {"start": "one of the search's, from 3 μB on the guest", "energy_eV": 0.0}, {"start": "a shake of the best", "energy_eV": 0.0}], "structure": {"cell_ang": [[6.21, -4.975, 0.0], [6.21, 4.975, 0.0], [0.0, 0.0, 10.853]], "atoms_ang": ["Al 0.023 -0.069 0.927", "N 0.005 -1.946 0.904", "Al 1.562 -2.516 1.819", "N 1.546 -4.410 1.823", "Al 1.548 -0.010 3.624", "N 1.553 -1.912 3.617", "Al 3.096 -2.496 4.542", "N 3.096 -4.395 4.548", "Al 3.107 -0.006 6.320", "N 3.099 -1.906 6.333", "Al 4.655 -2.500 7.233", "N 4.655 -4.400 7.233", "Al 4.655 0.008 9.026", "N 4.655 -1.888 9.016", "Al 6.284 -2.417 9.897", "N 6.299 -4.364 9.895", "Al 3.102 0.003 0.900", "N 3.094 -1.899 0.908", "Al 4.655 -2.420 1.921", "N 4.655 -4.375 1.945", "Al 4.655 0.023 3.635", "N 4.655 -1.867 3.681", "Al 6.214 -2.496 4.542", "N 6.215 -4.395 4.548", "Al 6.203 -0.006 6.320", "N 6.211 -1.906 6.333", "Al 7.771 -2.489 7.218", "N 7.777 -4.383 7.218", "Al 7.744 0.017 9.011", "N 7.802 -1.874 9.003", "Al 9.320 -2.497 9.943", "N 9.323 -4.399 9.944", "Al 6.208 0.003 0.900", "N 6.216 -1.899 0.908", "Al 7.749 -2.516 1.819", "N 7.765 -4.410 1.823", "Al 7.763 -0.010 3.624", "N 7.757 -1.912 3.617", "Al 9.309 -2.493 4.525", "N 9.307 -4.388 4.527", "Al 9.305 -0.002 6.338", "N 9.316 -1.900 6.319", "Al 10.865 -2.495 7.219", "N 10.865 -4.390 7.224", "Al 10.865 -0.054 9.014", "N 10.865 -1.931 9.027", "Al 12.410 -2.497 9.943", "N 12.407 -4.399 9.944", "Al 9.288 -0.069 0.927", "N 9.306 -1.946 0.904", "Al 10.865 -2.503 1.820", "N 10.865 -4.404 1.819", "Al 10.865 -0.016 3.665", "N 10.865 -1.920 3.623", "Al 12.421 -2.493 4.525", "N 12.422 -4.388 4.527", "Al 12.425 -0.002 6.338", "N 12.414 -1.900 6.319", "Al 13.959 -2.489 7.218", "N 13.953 -4.383 7.218", "Al 13.986 0.017 9.011", "N 13.927 -1.874 9.003", "Al 15.445 -2.417 9.897", "N 15.430 -4.364 9.895", "Fe 10.865 1.264 10.878"]}}, "guest_on_a_face_r2SCAN": {"face": "upper", "height_over_the_host's_outermost_atom_ang": 1.47, "neighbours_ang": "2 N at 2.151, 2 Al at 2.496", "bader_charge_e": 0.04, "moment_muB": 3.23, "slab_gap_eV": 1.35, "ionisation_energy_of_the_highest_filled_level_which_may_be_a_surface_state_eV": 4.34, "moment_muB_per_cell": 4.0, "starts_on_the_coarser_mesh": [{"start": "one of the search's, from 9 μB on the guest", "energy_eV": 0.15, "face": "upper", "height_over_the_host's_outermost_atom_ang": 1.36, "neighbours_ang": "2 N at 2.051, 2 Al at 2.491", "moment_muB": 2.84}, {"start": "one of the search's, from 3 μB on the guest", "energy_eV": 0.15, "face": "upper", "height_over_the_host's_outermost_atom_ang": 1.36, "neighbours_ang": "2 N at 2.051, 2 Al at 2.491", "moment_muB": 2.84}, {"start": "a trial of moments", "ended": "as the one given"}, {"start": "the search's lowest, with the guest and a nearby Al exchanged, from 9 μB on the guest", "energy_eV": 0.69, "face": "upper", "height_over_the_host's_outermost_atom_ang": -1.44, "neighbours_ang": "1 N at 1.947, 1 N at 1.974, 1 N at 2.012", "moment_muB": 3.31}, {"start": "a shake of the best", "energy_eV": 0.0}], "structure": {"cell_ang": [[6.21, -4.975, 0.0], [6.21, 4.975, 0.0], [0.0, 0.0, 21.5]], "atoms_ang": ["Al 0.000 0.865 6.568", "N 0.000 -2.382 6.312", "Al 1.552 -1.791 7.029", "N 1.552 -4.874 7.104", "Al 1.553 -0.029 9.018", "N 1.553 -1.899 8.985", "Al 3.105 -2.476 9.835", "N 3.105 -4.375 9.835", "Al 3.105 0.011 11.628", "N 3.105 -1.887 11.628", "Al 4.657 -2.506 12.461", "N 4.657 -4.374 12.492", "Al 4.657 -0.001 14.252", "N 4.657 -1.886 14.299", "Al 6.215 -2.621 14.953", "N 6.217 -4.368 15.152", "Al 3.105 0.866 6.568", "N 3.105 -2.382 6.312", "Al 4.657 -1.791 7.029", "N 4.657 -4.874 7.106", "Al 4.657 -0.028 9.019", "N 4.657 -1.898 8.989", "Al 6.210 -2.476 9.835", "N 6.210 -4.375 9.835", "Al 6.210 0.011 11.628", "N 6.210 -1.887 11.628", "Al 7.779 -2.484 12.512", "N 7.777 -4.381 12.535", "Al 7.732 0.039 14.419", "N 7.777 -1.869 14.370", "Al 9.381 -2.493 15.125", "N 9.402 -4.351 15.181", "Al 6.209 0.866 6.568", "N 6.209 -2.382 6.312", "Al 7.762 -1.791 7.029", "N 7.762 -4.874 7.104", "Al 7.762 -0.029 9.018", "N 7.761 -1.899 8.985", "Al 9.314 -2.476 9.835", "N 9.314 -4.375 9.835", "Al 9.314 0.011 11.628", "N 9.314 -1.887 11.628", "Al 10.867 -2.476 12.478", "N 10.867 -4.376 12.473", "Al 10.867 0.031 14.364", "N 10.867 -1.838 14.227", "Al 12.353 -2.493 15.125", "N 12.331 -4.351 15.181", "Al 9.315 0.865 6.568", "N 9.315 -2.382 6.312", "Al 10.867 -1.791 7.029", "N 10.867 -4.874 7.106", "Al 10.867 -0.030 9.020", "N 10.867 -1.899 8.986", "Al 12.419 -2.476 9.835", "N 12.419 -4.375 9.835", "Al 12.419 0.011 11.628", "N 12.419 -1.887 11.628", "Al 13.955 -2.484 12.512", "N 13.957 -4.381 12.535", "Al 14.002 0.039 14.419", "N 13.957 -1.869 14.370", "Al 15.519 -2.621 14.953", "N 15.516 -4.368 15.152", "Fe 4.657 1.185 16.654"]}}, "clean_slab_r2SCAN": {"slab_gap_eV": 3.51, "ionisation_energy_of_the_highest_filled_level_which_may_be_a_surface_state_eV": 5.92, "largest_move_from_the_crystal's_sites_ang": 0.91}, "rigid_opening_with_guests_r2SCAN": {"columns": ["opening_ang", "energy_J_per_m2", "traction_GPa", "gap_eV", "largest_moment_muB"], "rows": ["0 | 0.0 | -0.02 | 1.8 | 1.82", "0.25 | 0.526 | 34.4 | 1.34 | 1.87", "0.45 | 1.285 | 39.6 | 1.02 | 1.89", "0.65 | 2.059 | 37.0 | 0.75 | 1.92", "0.9 | 2.855 | 26.4 | 0.67 | 2.23", "1.4 | 3.876 | 15.0 | 0.62 | 2.59", "2.2 | 4.631 | 5.59 | 0.46 | 2.83", "apart | 5.08 | – | 0.29 | 2.76"]}, "rigid_opening_clean_r2SCAN": {"columns": ["opening_ang", "energy_J_per_m2", "traction_GPa", "gap_eV"], "rows": ["0 | 0.0 | 0.0 | 4.93", "0.25 | 0.578 | 38.1 | 4.64", "0.45 | 1.426 | 44.5 | 4.35", "0.65 | 2.302 | 42.3 | 4.01", "0.9 | 3.273 | 35.0 | 3.47", "1.4 | 4.626 | 19.7 | 2.49", "2.2 | 5.569 | 6.28 | 1.83", "apart | 6.005 | – | 1.73"]}, "notes_on_the_results": {"doubts": ["The clean slab's relaxation reaches its held middle, whose bonds changed by up to 1.4% and whose forces reach 0.5 eV/Å. So a thicker slab may give a lower work.", "The rigid cut was tried with the guest on either half, and that of the lower work is given."]}, "run_times": ["r²SCAN relaxation of the crystal, in VASP (4 atoms): 196 s on 16 vCPUs (AMD EPYC).", "a search of cuts and their faces on the learned potential PET-MAD (16 atoms): 125 s on 16 vCPUs (AMD EPYC).", "r²SCAN relaxation of a slab, in VASP, 2 runs (16 atoms): 266 to 466 s each on 16 vCPUs (AMD EPYC).", "r²SCAN relaxation of a slab, from a shake, in VASP (16 atoms): 495 s on 16 vCPUs (AMD EPYC).", "a search of faces in a wider cell on the learned potential PET-MAD (64 atoms): 728 s on 16 vCPUs (AMD EPYC).", "r²SCAN relaxation of a slab, in VASP, 6 runs (64 to 65 atoms): 514 to 6,378 s each on 32 vCPUs (AMD EPYC, Intel Xeon).", "r²SCAN relaxation of a slab, from a shake, in VASP, 2 runs (64 to 65 atoms): 3,745 to 9,598 s each on 32 vCPUs (AMD EPYC, Intel Xeon).", "a search of a guest's sites on the learned potential PET-MAD (64 atoms): 514 s on 16 vCPUs (AMD EPYC).", "r²SCAN single point of the closed cell, in VASP, 5 runs (64 to 65 atoms): 88 to 1,870 s each on 32 vCPUs (AMD EPYC, Intel Xeon).", "r²SCAN single point of a slab, in VASP, 7 runs (64 to 65 atoms): 296 to 6,522 s each on 32 vCPUs (AMD EPYC, Intel Xeon).", "r²SCAN single point of a partly opened cut, in VASP, 12 runs (64 to 65 atoms): 334 to 5,442 s each on 32 vCPUs (AMD EPYC, Intel Xeon).", "PBEsol relaxation of the crystal, in VASP (4 atoms): 38 s on 16 vCPUs (AMD EPYC).", "PBEsol single point of the closed cell, in VASP, 2 runs (64 to 65 atoms): 258 to 1,097 s each on 32 vCPUs (AMD EPYC).", "PBEsol single point of a slab, in VASP, 4 runs (64 to 65 atoms): 474 to 2,192 s each on 32 vCPUs (AMD EPYC, Intel Xeon).", "PBEsol single point of a partly opened cut, in VASP, 2 runs (64 to 65 atoms): 343 to 1,393 s each on 32 vCPUs (AMD EPYC, Intel Xeon).", "r²SCAN+rVV10 single point of the closed cell, in VASP, 2 runs (64 to 65 atoms): 637 to 2,171 s each on 32 vCPUs (AMD EPYC).", "r²SCAN+rVV10 single point of a slab, in VASP, 4 runs (64 to 65 atoms): 865 to 3,987 s each on 32 vCPUs (AMD EPYC, Intel Xeon).", "r²SCAN+rVV10 single point of a partly opened cut, in VASP, 2 runs (64 to 65 atoms): 528 to 2,330 s each on 32 vCPUs (AMD EPYC, Intel Xeon).", "HSE06 single point of the closed cell, in VASP, 2 runs (64 to 65 atoms): 988 to 9,129 s each on 32 vCPUs (AMD EPYC).", "HSE06 single point of a slab, in VASP, 2 runs (64 to 65 atoms): 2,573 to 12,089 s each on 32 vCPUs (AMD EPYC, Intel Xeon).", "a search of a guest's sites under the faces on the learned potential PET-MAD (64 atoms): 75 s on 16 vCPUs (Intel Xeon).", "r²SCAN trial of moments, in VASP, 3 runs (65 atoms): 840 to 1,970 s each on 32 vCPUs (AMD EPYC, Intel Xeon).", "a search of a guest's sites in the crystal on the learned potential PET-MAD (64 atoms): 158 s on 16 vCPUs (Intel Xeon).", "r²SCAN relaxation of the crystal with its guest, in VASP, 2 runs (65 atoms): 3,497 to 5,647 s each on 32 vCPUs (AMD EPYC).", "r²SCAN relaxation of the crystal with its guest, from a shake, in VASP (65 atoms): 3,971 s on 32 vCPUs (AMD EPYC)."]}